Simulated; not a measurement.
{"series": "Adsorption of HCl on H-ended Si, beyond DFT", "what_changes": "the face", "about": "These values are gathered from the members' own records, and the series may have further members that aren't given here. A pair of members is compared in the methods that have both. The methods disagree on it if two put it in opposite orders, each by more than any stated margin, and it's otherwise too close to tell if one is within that margin. Signs are counted likewise. A percentage is null where the mean size is within the margin. Agreement between methods doesn't show that they're right.", "quantities": [{"quantity": "adsorption energy, in eV", "methods_and_checks": ["Plane-wave PAW DFT, with one adsorbate in a periodic slab's cell. A learned potential proposed the poses, r²SCAN+rVV10 relaxed the best, and the other functionals took its lowest structure, which they relaxed again on metals and left as it was elsewhere, so another form may be lower in them. Each value is for the lowest structure found in which the adsorbate stays whole, counted from the clean slab and the free adsorbate, and is negative for binding. A member that reacted in every start, or in effect in its lowest structure, is missing. Reactions weren't searched for and no barrier was calculated, so a member with no remark on a lower product may be only metastable too. Members can also differ in their cell, as each one's coverage shows, and unlike surfaces in their slab's thickness and in how fully they're ended. The methods beyond DFT are single points on r²SCAN+rVV10's structures. The RPA takes the whole slab and PBEsol's orbitals, and rSE adds renormalised single excitations. A CCSD(T)-corrected value is RPA+rSE's on the slab, or failing that r²SCAN+rVV10's, plus CCSD(T)'s difference from it on a capped cluster."], "members": [{"member": "Si(100)-(2×1), with one H on each dimer atom", "note": "0.8 per nm²; no bond to the surface; in r²SCAN+rVV10 its class is unchecked against measurements; in CCSD(T) its class is unchecked against measurements", "CCSD(T)-corrected": -0.17, "RPA+rSE": -0.17, "RPA": -0.11, "r²SCAN+rVV10": -0.17, "rev-vdW-DF2": -0.17, "RPBE-D3": -0.16, "HSE06-D3": -0.22, "ωB97M-V": -0.19}, {"member": "Si(110), with one H on each top Si atom", "note": "0.8 per nm²; no bond to the surface; in r²SCAN+rVV10 its class is unchecked against measurements; in CCSD(T) its class is unchecked against measurements", "CCSD(T)-corrected": -0.12, "RPA+rSE": -0.12, "RPA": -0.08, "r²SCAN+rVV10": -0.14, "rev-vdW-DF2": -0.14, "RPBE-D3": -0.15, "HSE06-D3": -0.17, "ωB97M-V": -0.14}, {"member": "Si(111), with one H on each top Si atom", "note": "0.9 per nm²; no bond to the surface; in r²SCAN+rVV10 its class is unchecked against measurements; in CCSD(T) its class is unchecked against measurements", "CCSD(T)-corrected": -0.11, "RPA+rSE": -0.11, "RPA": -0.07, "r²SCAN+rVV10": -0.12, "rev-vdW-DF2": -0.13, "RPBE-D3": -0.14, "HSE06-D3": -0.17, "ωB97M-V": -0.12}], "agreement": {"margin": 0.05, "all methods": {"on_each_member's_sign": {"agree": 3, "disagree": 0}, "on_each_pair's_order": {"agree": 0, "disagree": 0, "too_close_to_tell": 3}}, "RPA+rSE against CCSD(T)-corrected": {"on_each_member's_sign": {"agree": 3, "disagree": 0}, "on_each_pair's_order": {"agree": 1, "disagree": 0, "too_close_to_tell": 2}, "mean_difference": 0.0, "mean_absolute_difference_as_percent_of_the_mean_size": 0.0, "mean_absolute_difference_in_changes_between_members_as_percent_of_their_mean_size": null}, "RPA against CCSD(T)-corrected": {"on_each_member's_sign": {"agree": 3, "disagree": 0}, "on_each_pair's_order": {"agree": 0, "disagree": 0, "too_close_to_tell": 3}, "mean_difference": 0.0467, "mean_absolute_difference_as_percent_of_the_mean_size": 35.0, "mean_absolute_difference_in_changes_between_members_as_percent_of_their_mean_size": null}, "r²SCAN+rVV10 against CCSD(T)-corrected": {"on_each_member's_sign": {"agree": 3, "disagree": 0}, "on_each_pair's_order": {"agree": 0, "disagree": 0, "too_close_to_tell": 3}, "mean_difference": -0.01, "mean_absolute_difference_as_percent_of_the_mean_size": 7.5, "mean_absolute_difference_in_changes_between_members_as_percent_of_their_mean_size": null}, "rev-vdW-DF2 against CCSD(T)-corrected": {"on_each_member's_sign": {"agree": 3, "disagree": 0}, "on_each_pair's_order": {"agree": 0, "disagree": 0, "too_close_to_tell": 3}, "mean_difference": -0.0133, "mean_absolute_difference_as_percent_of_the_mean_size": 10.0, "mean_absolute_difference_in_changes_between_members_as_percent_of_their_mean_size": null}, "RPBE-D3 against CCSD(T)-corrected": {"on_each_member's_sign": {"agree": 3, "disagree": 0}, "on_each_pair's_order": {"agree": 0, "disagree": 0, "too_close_to_tell": 3}, "mean_difference": -0.0167, "mean_absolute_difference_as_percent_of_the_mean_size": 17.5, "mean_absolute_difference_in_changes_between_members_as_percent_of_their_mean_size": null}, "HSE06-D3 against CCSD(T)-corrected": {"on_each_member's_sign": {"agree": 3, "disagree": 0}, "on_each_pair's_order": {"agree": 0, "disagree": 0, "too_close_to_tell": 3}, "mean_difference": -0.0533, "mean_absolute_difference_as_percent_of_the_mean_size": 40.0, "mean_absolute_difference_in_changes_between_members_as_percent_of_their_mean_size": null}, "ωB97M-V against CCSD(T)-corrected": {"on_each_member's_sign": {"agree": 3, "disagree": 0}, "on_each_pair's_order": {"agree": 1, "disagree": 0, "too_close_to_tell": 2}, "mean_difference": -0.0167, "mean_absolute_difference_as_percent_of_the_mean_size": 12.5, "mean_absolute_difference_in_changes_between_members_as_percent_of_their_mean_size": null}}}]}